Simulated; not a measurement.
{"material": "amorphous Ge₃₇Sb₆Si₆Se₃₆.₇Te₁₄.₃", "family": "chalcogenide glasses", "design": {"Ge": 37, "As": 0, "Sb": 6, "Si": 6, "Ga": 0, "chalcogens": {"Se": 72, "Te": 28}}, "nominal_atomic_percent": {"Ge": 37, "Sb": 6, "Si": 6, "Se": 36.72, "Te": 14.28}, "method": "One small cell of this glass, which a learned potential quenched from the melt. r²SCAN-D3 in the DFT code relaxed the atoms without spin, in a cell whose volume the potential had set, and HSE06 was run on the result. A gap lies between a cell's highest filled and lowest empty levels at Γ. The gap without tail states leaves about four orbitals per hundred atoms out of each band. The formation energy is from the elements' crystals, with no correction. The quench is many orders of magnitude faster than any real melt's, and the glass has no hydrogen or pores, so a deposited film may be denser or lighter. This composition may crystallise or unmix when it is really melted. In tests r²SCAN-D3 lowered the potential's resting cells by 20 to 75 meV/atom, so the potential's structures are approximate.", "check_against_measurements": "None of these values has been checked against measurements.", "atoms_in_the_cell": {"Ge": 30, "Sb": 4, "Se": 29, "Si": 5, "Te": 12}, "shows_crystalline_order": false, "formation_energy_ev_per_atom": -0.086, "r2scan_gap_ev": 0.761, "r2scan_gap_without_tail_states_ev": 1.282, "hse06_gap_ev": 1.016, "hse06_gap_without_tail_states_ev": 1.616, "relaxation": {"converged": true, "steps": 12, "energy_change_ev": -2.014, "largest_force_left_ev_per_angstrom": 0.049}, "structure_from_the_learned_potential": {"cubic_cell_side_angstrom": 13.276, "positions_angstrom": {"Ge": [[1.968, 9.251, 9.904], [0.275, 4.574, 13.072], [3.0, 13.25, 9.487], [8.728, 8.224, 2.583], [13.186, 12.089, 12.608], [6.707, 12.667, 10.033], [11.36, 5.579, 3.986], [4.966, 4.812, 5.028], [9.296, 9.579, 6.578], [8.518, 10.635, 10.138], [0.473, 8.106, 0.38], [12.657, 12.683, 1.728], [0.338, 9.728, 11.749], [6.226, 12.058, 7.557], [0.022, 5.584, 9.256], [11.214, 2.002, 3.845], [6.017, 6.469, 1.29], [7.61, 10.116, 1.212], [3.251, 4.178, 10.064], [11.49, 9.061, 10.534], [11.039, 1.674, 7.463], [9.356, 2.999, 10.166], [8.092, 7.522, 11.758], [2.637, 11.924, 5.762], [1.254, 0.416, 3.144], [0.858, 2.816, 2.099], [9.706, 6.874, 7.989], [5.431, 6.892, 3.675], [11.153, 9.13, 3.232], [4.707, 9.286, 9.584]], "Sb": [[11.38, 13.104, 5.498], [7.34, 2.882, 12.023], [5.884, 0.14, 1.64], [2.454, 8.107, 6.344]], "Se": [[9.356, 0.926, 8.944], [1.242, 0.783, 11.943], [3.994, 8.908, 3.824], [8.562, 4.533, 8.222], [7.395, 8.58, 9.485], [12.096, 6.385, 0.643], [7.481, 7.798, 4.576], [13.137, 1.607, 8.632], [0.485, 9.61, 2.364], [11.554, 9.501, 5.572], [11.686, 3.4, 11.407], [1.559, 5.869, 11.273], [5.014, 9.987, 7.264], [2.505, 6.996, 1.046], [0.767, 0.454, 5.53], [4.818, 4.759, 0.079], [6.566, 2.441, 2.669], [11.691, 1.71, 1.468], [3.207, 12.386, 3.325], [4.574, 11.649, 10.802], [12.998, 3.642, 4.211], [3.909, 1.395, 0.523], [11.245, 12.902, 11.431], [10.828, 6.739, 10.246], [10.552, 10.514, 8.741], [11.632, 5.649, 6.607], [3.26, 3.923, 3.405], [1.077, 6.712, 4.597], [0.55, 7.899, 8.34]], "Si": [[2.04, 8.008, 3.012], [3.65, 5.822, 6.894], [12.6, 1.372, 10.844], [4.635, 3.179, 1.737], [10.213, 3.851, 6.762]], "Te": [[7.854, 0.216, 12.826], [8.59, 5.923, 1.232], [5.808, 8.625, 13.042], [5.751, 2.081, 9.905], [9.604, 9.74, 12.484], [1.999, 4.046, 7.588], [4.931, 6.1, 9.034], [9.225, 3.706, 4.415], [4.327, 0.509, 6.92], [10.386, 11.643, 2.586], [8.17, 11.99, 5.787], [1.208, 11.394, 8.593]]}}, "structure_relaxed_by_dft": {"cubic_cell_side_angstrom": 13.276, "positions_angstrom": {"Ge": [[2.047, 9.296, 9.846], [0.142, 4.501, 12.884], [2.921, 0.083, 9.164], [8.739, 8.393, 2.812], [13.131, 12.106, 12.578], [6.627, 12.838, 9.443], [11.562, 5.583, 3.972], [5.197, 4.635, 5.225], [8.851, 9.816, 6.773], [8.364, 11.216, 10.642], [0.471, 8.151, 0.304], [12.73, 12.571, 1.731], [0.252, 9.742, 11.558], [6.08, 12.22, 7.098], [0.199, 5.377, 9.143], [11.244, 1.862, 3.966], [6.147, 6.408, 1.615], [7.638, 10.144, 1.225], [3.272, 3.977, 10.147], [11.186, 9.402, 10.581], [11.25, 1.671, 7.36], [9.235, 3.068, 10.061], [7.943, 7.44, 11.87], [2.508, 11.525, 5.566], [1.336, 0.326, 3.044], [0.802, 2.723, 2.086], [9.832, 7.155, 7.905], [5.522, 6.775, 3.969], [11.18, 8.85, 3.487], [4.919, 9.397, 9.42]], "Sb": [[11.161, 12.766, 5.469], [6.973, 3.191, 11.513], [5.835, 0.074, 1.418], [2.581, 8.041, 6.407]], "Se": [[9.386, 1.108, 8.738], [1.029, 0.952, 12.068], [4.192, 8.842, 3.706], [8.74, 4.709, 8.212], [7.408, 9.029, 9.853], [12.142, 6.332, 0.62], [7.56, 7.692, 4.823], [13.209, 1.677, 8.802], [0.83, 9.682, 2.171], [11.171, 9.505, 5.864], [11.283, 3.378, 11.467], [1.563, 5.746, 11.247], [5.283, 9.963, 7.038], [2.479, 6.901, 0.896], [0.624, 0.078, 5.378], [5.048, 4.571, 0.557], [6.445, 1.95, 3.124], [11.697, 1.618, 1.559], [3.203, 12.198, 3.11], [4.624, 11.806, 10.359], [13.075, 3.449, 4.355], [3.789, 1.526, 0.658], [11.108, 12.917, 11.537], [10.93, 7.062, 10.108], [10.233, 10.853, 8.844], [11.735, 5.825, 6.572], [3.28, 3.755, 3.805], [1.268, 6.76, 4.503], [0.748, 7.763, 8.304]], "Si": [[2.24, 8.014, 2.86], [3.83, 5.749, 6.971], [12.382, 1.411, 10.908], [4.657, 3.003, 2.184], [10.431, 3.935, 6.82]], "Te": [[7.767, 0.784, 12.705], [8.703, 6.07, 1.446], [5.795, 8.491, 0.027], [5.789, 2.157, 9.19], [9.736, 9.264, 12.906], [2.12, 3.977, 7.593], [4.993, 5.941, 9.237], [9.356, 3.711, 4.48], [3.935, 0.377, 6.506], [10.572, 11.471, 2.677], [7.988, 12.238, 5.303], [1.073, 11.431, 8.587]]}}, "run_times": ["a learned potential's quench at 0.5 K/ps in LAMMPS, 4 melts to a run, 4 runs (400 atoms): 6,237 to 6,604 s each on 4 vCPUs (AMD EPYC).", "a learned potential's quench of 6 small cells in LAMMPS (78 atoms): 267 s on 4 vCPUs (AMD EPYC).", "r²SCAN-D3 relaxation, 6 runs (78 to 81 atoms): 95 to 190 s each on 16 vCPUs (AMD EPYC).", "r²SCAN-D3 single point, 6 runs (78 to 81 atoms): 13 to 15 s each on 16 vCPUs (AMD EPYC).", "HSE06 single point, 6 runs (78 to 81 atoms): 36 to 54 s each on 16 vCPUs (AMD EPYC)."]}